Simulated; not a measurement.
{"material": "P2/c YTaO₄(010) on I-42d CaGeN₂(110)", "family": "junctions of semiconductors and insulators", "design": {"substrate": "CaGeN2", "film": "YTaO4", "fit": 1}, "method": "One abrupt interface between two stoichiometric slabs in vacuum, at 0 K, with the film strained to the substrate. Indices are on the axes of each space group's standard setting. Each crystal was relaxed beforehand in r²SCAN+rVV10 in VASP. The learned potential PET-MAD ranked its faces and endings, and with D3 chose the arrangement, and but for magnetic metals and some other magnets set the film's thinning and inner displacements and each slab's far face, which DFT holds as they are. r²SCAN+rVV10 in our DFT code (PAW, 480 eV, dipole correction) relaxed up to 6 Å on each side of the interface, and the same atoms of each slab alone, for up to three pairs of endings. The values are those of the pair with the highest work of separation less the cost of its two cuts, which is the potential's less what the bare slabs gain in DFT. Band edges are those of the unstrained bulk crystals in HSE06, plus any spin–orbit shift from r²SCAN in VASP, lined up by the atoms' potentials in each slab's middle, and followed to the interface along any field there.", "check_against_measurements": {"summary": "The valence offsets were compared with published measurements on 103 pairs, whatever face was measured, and the conduction offsets on 40, many of them derived from measured gaps. They were 0.91 and 0.93 eV off (root mean square). Half of the valence offsets were within 0.38 eV, but 19 missed by over 1 eV, and the worst by 3.9 eV. Sorted afterwards, those with a face that is said to be made neutral by a partly filled plane, or with a warning of a field, did no better than predicting no change, and those with a gap of over 6 eV were about 1.2 eV off. The work and the dipole are unchecked. About a fifth of the library was added after this comparison: most of its magnets, ordered alloys and semimetals, every crystal of over 24 atoms, and those with Pr, Nd or a noble gas.", "properties": {"valence offset": {"bar": "missed, with a mean error in a change of 0.92 eV, against a bar of 0.35 and 1.76 for predicting no change", "least_change_taken_as_resolved": "0.95 eV"}, "conduction offset": {"bar": "missed, with a mean error in a change of 0.70 eV, against a bar of 0.35 and 1.42 for predicting no change", "least_change_taken_as_resolved": "0.95 eV"}}}, "warnings": ["Nothing tests how far the two crystals would react in time, or whether this interface could be grown. Other faces, endings or oxygen contents can give very different values."], "substrate": {"formula": "CaGeN2", "space_group": "I-42d", "lattice_lengths_A": [5.435, 5.435, 7.067], "face": "(110)", "cells_in_the_ending": 1, "outer_planes_before_relaxing": "N, CaGe at 0.3 Å, N at 0.6 Å, N at 1.9 Å", "on_the_relaxed_bare_face": "each element's outermost atom lies at a depth of 0.0 Å for N, 0.1 Å for Ca and 0.6 Å for Ge", "hse06_gap_eV": 4.01, "r2scan_rvv10_gap_without_spin_orbit_coupling_eV": 3.28, "spin_orbit_coupling_included": true, "bare_ionisation_energy_eV": 5.05, "bare_electron_affinity_eV": 1.04}, "film": {"formula": "YTaO4", "space_group": "P2/c", "lattice_lengths_A": [5.108, 5.432, 5.293], "face": "(010)", "cells_in_the_ending": 1, "outer_planes_before_relaxing": "O₂, Y at 0.8 Å, Ta at 1.2 Å, O₂ at 1.9 Å", "on_the_relaxed_bare_face": "each element's outermost atom lies at a depth of 0.0 Å for O, 0.9 Å for Y and 1.1 Å for Ta", "note": "The lattice lengths are the unstrained crystal's, and the bare levels the strained film's.", "hse06_gap_eV": 5.63, "r2scan_rvv10_gap_without_spin_orbit_coupling_eV": 4.56, "spin_orbit_coupling_included": true, "bare_ionisation_energy_eV": 8.59, "bare_electron_affinity_eV": 2.96}, "fit": "1 cell of YTaO₄(010) on 1 of CaGeN₂(110), with [100] along [1-1-1], in 27.2 Å² and 88 atoms; the film is strained by +2.9% and −1.8% in the plane and +0.1% along its normal", "values": {"valence_offset_eV": -2.83, "conduction_offset_eV": -1.21, "work_of_separation_J_per_m2": 1.42, "shortest_distance_across_A": 2.16, "interface_dipole_eV": 0.71, "alignment": "staggered (type II), with the lower conduction edge in YTaO₄ and the higher valence edge in CaGeN₂"}, "standard_errors": {}, "definitions": {"valence_offset_eV": "The film's valence edge less the substrate's.", "conduction_offset_eV": "The film's conduction edge less the substrate's.", "work_of_separation_J_per_m2": "The energy to part the interface into two relaxed slabs, with the film still strained.", "shortest_distance_across_A": "The shortest distance between an atom of the substrate and one of the film.", "interface_dipole_eV": "How far joining raises the film's levels against the substrate's, from where a common vacuum level puts them."}, "search": ["the learned potential PET-MAD, with D3's dispersion, relaxed 32 placings, and has a work of separation of 1.48 J/m² for this one", "CaGeN₂ ends, before relaxing and in one cell of its face, in N, CaGe at 0.3 Å, N at 0.6 Å, N at 1.9 Å", "YTaO₄ ends, before relaxing and in one cell of its face, in O₂, Y at 0.8 Å, Ta at 1.2 Å, O₂ at 1.9 Å"], "other_endings": [], "bonding": "shortest distance across 2.16 Å (O–Ge, the film's atom first); contacts within 1.17 times their covalent radii and 0.7 Å of both atoms' shortest: O–Ge 3.7 per nm² at 2.16 Å, O–Ca 3.7 per nm² at 2.20 Å, Y–N 3.7 per nm² at 2.28 Å", "structure": {"cell_A": [[5.221, 0.0, 0.0], [-0.438, 5.202, 0.0], [0.0, 0.0, 53.76]], "symbols": "N Ca Ge N N Ca Ge N N Ca Ge N N Ca Ge N N Ca Ge N N Ca Ge N N Ca Ge N N Ca Ge N N Ca Ge N N Ca Ge N O O Y Ta O O O O Ta Y O O O O Y Ta O O O O Ta Y O O O O Y Ta O O O O Ta Y O O O O Y Ta O O O O Ta Y O O", "substrate_atoms": 40, "positions_from_the_learned_potential_A": [[4.01, 5.14, 6.72], [4.88, 2.44, 6.84], [2.84, 0.15, 7.35], [1.86, 1.7, 7.45], [1.84, 4.33, 8.75], [0.13, 0.06, 8.94], [2.38, 2.59, 9.0], [4.18, 2.17, 9.24], [1.56, 2.14, 10.6], [2.66, 0.02, 10.93], [5.0, 2.61, 10.88], [4.42, 4.35, 11.19], [4.63, 1.74, 12.5], [2.39, 2.6, 12.8], [-0.0, 0.0, 12.8], [1.35, 4.76, 13.11], [3.96, 4.76, 14.42], [5.0, 2.6, 14.72], [2.61, -0.0, 14.72], [2.02, 1.74, 15.03], [1.8, 4.35, 16.34], [-0.0, 0.0, 16.65], [2.39, 2.6, 16.65], [4.18, 2.16, 16.95], [1.57, 2.16, 18.26], [2.61, 0.0, 18.57], [-0.22, 2.6, 18.57], [4.41, 4.35, 18.87], [4.64, 1.76, 20.19], [2.41, 2.56, 20.5], [5.21, 0.01, 20.48], [1.34, 4.72, 20.75], [3.94, 4.77, 22.09], [-0.1, 2.77, 22.46], [2.16, 5.12, 22.38], [1.96, 1.61, 22.72], [1.61, 4.17, 23.87], [0.07, 0.17, 24.3], [2.52, 2.62, 24.13], [4.22, 2.59, 24.67], [2.31, 4.46, 47.04], [0.25, 2.31, 47.04], [4.11, 0.79, 46.12], [1.28, 3.39, 45.96], [2.63, 2.15, 45.19], [-0.07, 4.63, 45.2], [0.21, 2.05, 44.4], [2.35, 4.73, 44.4], [1.5, 0.79, 43.68], [3.89, 3.39, 43.36], [-0.17, 5.18, 42.53], [2.72, 1.59, 42.52], [2.51, 4.15, 41.61], [0.04, 2.62, 41.61], [4.1, 0.78, 40.79], [1.28, 3.39, 40.43], [2.57, 2.1, 39.68], [-0.02, 4.68, 39.69], [0.2, 2.08, 39.01], [2.35, 4.7, 39.01], [1.5, 0.79, 38.27], [3.88, 3.39, 37.9], [0.26, 0.02, 37.09], [2.73, 1.55, 37.08], [2.51, 4.15, 36.18], [0.04, 2.62, 36.18], [4.1, 0.78, 35.36], [1.28, 3.39, 34.99], [2.57, 2.1, 34.25], [-0.02, 4.68, 34.25], [0.2, 2.08, 33.58], [2.35, 4.7, 33.58], [1.5, 0.79, 32.84], [3.88, 3.39, 32.47], [0.26, 0.02, 31.65], [2.73, 1.55, 31.65], [2.59, 4.12, 30.58], [0.1, 2.59, 30.75], [4.13, 0.82, 29.95], [1.27, 3.33, 29.51], [2.51, 1.95, 28.69], [0.08, 4.75, 29.0], [0.06, 2.04, 28.16], [2.25, 4.53, 27.78], [1.35, 0.68, 27.4], [3.77, 3.06, 26.87], [-0.4, 4.97, 26.46], [1.91, 1.78, 25.95]], "relaxed_positions_A": [[4.01, 5.14, 6.72], [4.88, 2.44, 6.84], [2.84, 0.15, 7.35], [1.86, 1.7, 7.45], [1.84, 4.33, 8.75], [0.13, 0.06, 8.94], [2.38, 2.59, 9.0], [4.18, 2.17, 9.24], [1.56, 2.14, 10.6], [2.66, 0.02, 10.93], [5.0, 2.61, 10.88], [4.42, 4.35, 11.19], [4.63, 1.74, 12.5], [2.39, 2.6, 12.8], [0.0, 0.0, 12.8], [1.35, 4.76, 13.11], [3.96, 4.76, 14.42], [5.0, 2.6, 14.72], [2.61, 0.0, 14.72], [2.02, 1.74, 15.03], [1.8, 4.35, 16.34], [0.0, 0.0, 16.65], [2.39, 2.6, 16.65], [4.18, 2.16, 16.95], [1.57, 2.16, 18.26], [2.61, 0.0, 18.57], [-0.22, 2.6, 18.57], [4.41, 4.35, 18.87], [4.65, 1.76, 20.2], [2.42, 2.57, 20.48], [5.22, 0.01, 20.48], [1.34, 4.72, 20.76], [3.96, 4.77, 22.1], [-0.08, 2.78, 22.45], [2.17, 5.12, 22.38], [1.97, 1.62, 22.72], [1.63, 4.19, 23.89], [0.08, 0.17, 24.31], [2.53, 2.63, 24.11], [4.23, 2.59, 24.67], [2.3, 4.46, 47.06], [0.25, 2.31, 47.06], [4.1, 0.78, 46.13], [1.27, 3.38, 45.97], [2.62, 2.14, 45.21], [-0.07, 4.63, 45.22], [0.2, 2.05, 44.42], [2.35, 4.72, 44.42], [1.49, 0.78, 43.7], [3.88, 3.38, 43.37], [-0.17, 5.18, 42.54], [2.71, 1.59, 42.54], [2.51, 4.15, 41.63], [0.03, 2.62, 41.63], [4.1, 0.78, 40.81], [1.27, 3.38, 40.44], [2.56, 2.09, 39.7], [-0.02, 4.68, 39.7], [0.2, 2.08, 39.03], [2.34, 4.69, 39.03], [1.49, 0.78, 38.29], [3.88, 3.38, 37.92], [0.25, 0.02, 37.1], [2.72, 1.55, 37.1], [2.51, 4.15, 36.19], [0.03, 2.62, 36.19], [4.1, 0.78, 35.37], [1.27, 3.38, 35.01], [2.56, 2.09, 34.26], [-0.02, 4.68, 34.27], [0.2, 2.08, 33.59], [2.34, 4.69, 33.59], [1.49, 0.78, 32.85], [3.88, 3.38, 32.49], [0.25, 0.02, 31.67], [2.72, 1.55, 31.66], [2.57, 4.12, 30.62], [0.09, 2.59, 30.77], [4.11, 0.82, 29.95], [1.27, 3.33, 29.52], [2.5, 1.94, 28.73], [0.06, 4.76, 29.03], [0.05, 2.05, 28.18], [2.24, 4.51, 27.83], [1.34, 0.68, 27.42], [3.77, 3.06, 26.86], [-0.42, 4.98, 26.48], [1.92, 1.77, 26.0]], "largest_force_eV_per_A": 0.073}, "run_times": ["structure search with the learned potential PET-MAD and D3 (88 atoms): 249 s on 16 vCPUs (AMD EPYC).", "r²SCAN+rVV10 potentials and edges of a bulk crystal in our DFT code, 2 runs (8 to 12 atoms): 4 to 5 s each on 16 vCPUs (AMD EPYC).", "HSE06 band edges of a bulk crystal in our DFT code, 2 runs (8 to 12 atoms): 9 to 12 s each on 16 vCPUs (AMD EPYC, Intel Xeon).", "r²SCAN+rVV10 relaxation of a slab in our DFT code, 3 runs (40 to 88 atoms): 56 to 611 s each on 16 vCPUs (Intel Xeon).", "r²SCAN+rVV10 single point of a slab in our DFT code, 3 runs (40 to 88 atoms): 19 to 158 s each on 16 vCPUs (Intel Xeon)."]}